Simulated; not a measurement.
{"formula": "CaBiAuSe3", "space_group": "P2_1/m", "property": "orbital make-up of the electronic states", "method": {"name": "r²SCAN+rVV10, with Löwdin's projections of the states", "program": "our DFT code", "known_error": "In our tests on 61 crystals, our DFT code and VASP agreed within 0.05 eV on a centre and 1 point on a share nine times in ten, but another choice of orbitals often changes a share by 10 to 60% of itself, and typically moves a centre by 0.1 eV, or by 0.3 for an early metal's d and 0.7 for a metal's p."}, "notes": ["Our DFT code projects the states on free atoms' orbitals, made orthogonal by Löwdin's method, and our own script averages over energy, so counts and shares are approximate.", "A shell's centre is the mean energy of the middle 80% of its filled states, over all its element's atoms, and its marks are the means around their 10% and 90% points. Its count includes its share of the bonds, so a formally empty shell has one too.", "Energies are from the Fermi level, and states are counted down to −12 eV, or −17 for Bi 6s, Bi 6p and Se 4p. A shell may have gaps between its marks, so its centre is a mean and needn't be a level. Weight in a distant band can pull a mark far out, and the centre too.", "Densities of states are of both spins, and are converged to about 5%, except beside narrow peaks and in dips. Those at the Fermi level are averaged over about 0.1 eV, so beside a steep edge they take in its tail.", "The rest of the states lies in shells that aren't named, such as most elements' outer s, or in no orbital, as between the atoms. Most metals' empty p shells aren't projected on, so their neighbours' counts and shares take in part of that weight.", "The empty d shell of Ca is projected on for the shares, and not for the counts.", "The d shell of Ca is wide enough to take in part of the neighbours' states, so its weight at the Fermi level can be too high.", "These states are calculated without spin–orbit coupling, which would split Au 5d, Bi 6p and Se 4p."], "caution": "The crystal's structure or ground state is in some doubt; see the notes after the results.", "structure": {"cell": {"a": 8.138, "b": 3.989, "c": 10.078, "beta": 116.69}, "sites": [["Ca", "2e", 0.2662, 0.25, 0.2431], ["Bi", "2e", 0.7435, 0.25, 0.1645], ["Au", "2e", 0.1122, 0.25, 0.499], ["Se", "2e", 0.0516, 0.25, 0.8936], ["Se", "2e", 0.5467, 0.25, 0.8604], ["Se", "2e", 0.6828, 0.25, 0.4992]], "relaxed_in": "r²SCAN+rVV10", "starting_structure": "a guess, made by putting other elements into a known structure and scaling its cell"}, "values": {"filled_shells": {"Bi 6s": {"electrons_per_atom": 1.9, "centre_eV": -10.84, "lower_mark_eV": -14.2, "upper_mark_eV": -4.2}, "Bi 6p": {"electrons_per_atom": 2.4, "centre_eV": null, "lower_mark_eV": null, "upper_mark_eV": -2.0}, "Au 5d": {"electrons_per_atom": 9.6, "centre_eV": -4.51, "lower_mark_eV": -6.0, "upper_mark_eV": -3.0}, "Se 4p": {"electrons_per_atom": 4.8, "centre_eV": -2.84, "lower_mark_eV": -5.4, "upper_mark_eV": -1.2}}, "states_at_the_fermi_level_per_eV_per_atom": 0.061, "mean_states_per_eV_per_atom_in_ranges_from_the_fermi_level": {"−1.5 to 0 eV": 0.38, "−0.3 to 0 eV": 0.054, "0 to 0.3 eV": 0.057, "0 to 1.5 eV": 0.21}, "shares_at_the_fermi_level_percent": {"Se 4p": 54, "Au 5d": 23, "Ca 3d": 4, "Bi 6p": 2, "the rest": 16}, "states_at_the_fermi_level_per_eV_per_atom_of_its_element": {"Ca 3d": 0.014, "Bi 6s": 0.001, "Bi 6p": 0.007, "Au 5d": 0.085, "Se 4p": 0.066}}, "ground_state": {"method": "r²SCAN+rVV10", "program": "our DFT code", "energy_above_hull_meV_per_atom": 95, "magnetic_order": "none"}, "notes_on_the_results": {"notes": ["Part of Bi 6p lies far down, among the s bands, which pull its lower mark down to −11.3 eV, and can pull its centre too, which comes out at −4.58 eV, so neither is given as a value.", "Within 1.5 eV of the Fermi level the density of states, per eV and atom and averaged over about 0.1 eV, is highest (0.90) at −1.25 eV. Within 1.5 eV of the Fermi level it is lowest (0.050) at −0.05 eV.", "The remaining notes are on the crystal's structure and ground state.", "The crystal's relaxation moved far from the starting structure."]}, "run_times": {"this_property": ["Our DFT code, r²SCAN+rVV10 single point with density of states, 2 runs (12 atoms, 180 k-points, 1,224-point k-mesh for the density of states): 59 to 60 s each on 16 vCPUs (AMD EPYC).", "Of these, the runs added for the analysis of the shells (methods run: r²SCAN+rVV10) used 16 vCPU-minutes.", "Of these, the runs added for the analysis of the Fermi level (methods run: r²SCAN+rVV10) used 16 vCPU-minutes.", "A calculation may also rest on runs that weren't added for it."]}}